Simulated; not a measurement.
{"material": "R-3m Y₂C(0001) on R-3m SrCN₂(01-12)", "family": "metals on semiconductors and insulators", "design": {"substrate": "SrCN2", "film": "Y2C", "fit": 1}, "method": "One abrupt interface between two stoichiometric slabs in vacuum, at 0 K, with the film strained to the substrate. Indices are on the axes of each space group's standard setting. Each crystal was relaxed beforehand in r²SCAN+rVV10 in VASP. The learned potential PET-MAD ranked its faces and endings, and with D3 chose the arrangement, and but for magnetic metals and some other magnets set the film's thinning and inner displacements and each slab's far face, which DFT holds as they are. r²SCAN+rVV10 in our DFT code (PAW, 480 eV, dipole correction) relaxed up to 6 Å on each side of the interface, and the same atoms of each slab alone, for up to three pairs of endings. The values are those of the pair with the highest work of separation less the cost of its two cuts, which is the potential's less what the bare slabs gain in DFT. Band edges are those of the unstrained bulk crystals in HSE06, plus any spin–orbit shift from r²SCAN in VASP, lined up by the atoms' potentials in each slab's middle, and followed to the interface along any field there.", "check_against_measurements": {"summary": "The barriers were compared with published measurements on 249 pairs, whatever face was measured and with a pair's two barriers related by its measured gap, and were 0.45 eV off for electrons and 0.53 for holes (root mean square), with the largest misses on wide gaps. Their differences between two substrates under one metal beat predicting none, though for electrons only narrowly without the gaps of over 5 eV, but those between two metals on one substrate didn't: they were 0.44 eV off against 0.38, though 70% of those measured at 0.2 eV or more had the right sign. The works were compared with those of 62 pairs, mostly from liquid drops on ceramics or glass and then raised by 28% (the median by which the solid metals' calculated surface energies exceed their liquids' measured surface tensions), and were 0.76 J/m² too high on average, most of all on nitrides, SiC and diamond, and their differences were worse than predicting none (1.04 against 0.54 J/m²). The dipole is unchecked. Where two metals' barriers were calculated to differ by 0.65 eV or more, the measured difference was typically a third of that, so a ranking of metals is the calculation's, and may not hold in real contacts. The 25 electron barriers that were calculated at 0.6 eV or less, with 1.5 eV or more for holes, were 0.5 eV too low on average. About a fifth of the library was added after this comparison: most of its magnets, ordered alloys and semimetals, every crystal of over 24 atoms, and those with Pr, Nd or a noble gas. Eleven electron barriers with those metals, seven of them Cr's, were then 0.77 eV off, or 0.43 without Cr on BN, which was 2.2 eV too low. Three more were stopped unfinished.", "properties": {"electron barrier": {"bar": "missed, with an error in a change of substrate of 0.63 eV, against a bar of 0.40 and 1.31 for predicting no change", "least_change_taken_as_resolved": "0.65 eV"}, "hole barrier": {"bar": "missed, with an error in a change of substrate of 0.80 eV, against a bar of 0.40 and 1.71 for predicting no change", "least_change_taken_as_resolved": "0.8 eV"}}, "failed": {"a barrier's change between two metals on one substrate": "an error of 0.44 eV, against a bar of 0.40 and 0.38 for predicting no change", "work of separation": "an error in a change of 1.04 J/m², against a bar of 0.45 and 0.54 for predicting no change"}}, "known_limit": "Against measurements of liquid metals on crystals with a gap, this method's works of separation did worse than predicting no change. They are those of ideal, clean faces, and can be many times the measured ones, above all on diamond, SiC and nitrides. Our DFT code often warns that a k-mesh, which is shifted off Γ, lacks the crystal's symmetry. For 107 bulk crystals with that warning, the HSE06 gaps were within 0.1 eV of VASP's. Its effect on the slabs is untested.", "warnings": ["Nothing tests how far the two crystals would react in time, or whether this interface could be grown. Other faces, endings or oxygen contents can give very different values."], "caution": "Some of these results are doubtful; see the notes after them.", "substrate": {"formula": "SrCN2", "space_group": "R-3m", "lattice_lengths_A": [3.952, 3.952, 15.122], "face": "(01-12)", "cells_in_the_ending": 1, "outer_planes_before_relaxing": "N, SrC at 0.5 Å, N at 1.0 Å", "on_the_relaxed_bare_face": "each element's outermost atom lies at a depth of 0.0 Å for N, 0.4 Å for C and 0.4 Å for Sr", "hse06_gap_eV": 4.41, "r2scan_rvv10_gap_without_spin_orbit_coupling_eV": 3.46, "spin_orbit_coupling_included": true, "bare_ionisation_energy_eV": 5.08, "bare_electron_affinity_eV": 0.68}, "film": {"formula": "Y2C", "space_group": "R-3m", "lattice_lengths_A": [3.61, 3.61, 18.305], "face": "(0001)", "cells_in_the_ending": 1, "outer_planes_before_relaxing": "Y, C at 1.3 Å, Y at 2.7 Å", "on_the_relaxed_bare_face": "each element's outermost atom lies at a depth of 0.0 Å for Y and 1.2 Å for C", "note": "The lattice lengths are the unstrained crystal's, and the bare levels the strained film's.", "bare_work_function_eV": 3.92}, "fit": "13 cells of Y₂C(0001) on 7 of SrCN₂(01-12), with [41-50] along [4-3-11], in 153.1 Å² and 246 atoms; the film is strained by +3.3% and +1.0% in the plane and −1.2% along its normal", "values": {"electron_barrier_eV": 0.83, "hole_barrier_eV": 3.57, "work_of_separation_J_per_m2": 0.87, "shortest_distance_across_A": 2.3, "interface_dipole_eV": 2.41}, "standard_errors": {}, "definitions": {"electron_barrier_eV": "The substrate's conduction edge less the Fermi level.", "hole_barrier_eV": "The Fermi level less the substrate's valence edge.", "work_of_separation_J_per_m2": "The energy to part the interface into two relaxed slabs, with the film still strained.", "shortest_distance_across_A": "The shortest distance between an atom of the substrate and one of the film.", "interface_dipole_eV": "How far joining raises the film's levels against the substrate's, from where a common vacuum level puts them."}, "search": ["the learned potential PET-MAD, with D3's dispersion, relaxed 32 placings, and has a work of separation of 1.13 J/m² for this one", "SrCN₂ ends, before relaxing and in one cell of its face, in N, SrC at 0.5 Å, N at 1.0 Å", "Y₂C ends, before relaxing and in one cell of its face, in Y, C at 1.3 Å, Y at 2.7 Å"], "other_endings": [], "bonding": "shortest distance across 2.30 Å (Y–N, the film's atom first); contacts within 1.17 times their covalent radii and 0.7 Å of both atoms' shortest: Y–N 11.1 per nm² at 2.30–2.67 Å, Y–C 4.6 per nm² at 2.60–3.11 Å", "structure": {"cell_A": [[-7.904, 5.533, 0.0], [-11.857, -11.066, 0.0], [0.0, 0.0, 40.96]], "symbols": "N Sr C N N Sr C N N Sr C N N Sr C N N Sr C N N Sr C N N Sr C N N Sr C N N Sr C N N Sr C N N Sr C N N Sr C N N Sr C N N Sr C N N Sr C N N Sr C N N Sr C N N Sr C N N Sr C N N Sr C N N Sr C N N Sr C N N Sr C N N Sr C N N Sr C N N Sr C N N Sr C N N Sr C N N Sr C N N Sr C N N Sr C N N Sr C N N Sr C N N Sr C N N Sr C N N Sr C N N Sr C N N Sr C N N Sr C N N Sr C N N Sr C N N Sr C N Y C Y Y C Y Y C Y Y C Y Y C Y Y C Y Y C Y Y C Y Y C Y Y C Y Y C Y Y C Y Y C Y Y C Y Y C Y Y C Y Y C Y Y C Y Y C Y Y C Y Y C Y Y C Y Y C Y Y C Y Y C Y Y C Y", "substrate_atoms": 168, "positions_from_the_learned_potential_A": [[-11.85, -3.23, 6.63], [-13.83, -1.69, 7.03], [-15.81, -4.4, 6.99], [-15.81, -5.58, 7.37], [-13.83, -1.78, 9.6], [-7.9, -5.67, 10.03], [-13.83, -2.91, 10.07], [-13.83, -4.04, 10.55], [-11.86, -0.35, 12.66], [-13.83, -4.23, 13.17], [-7.9, -7.0, 13.17], [-15.81, -2.59, 13.68], [-13.83, -4.47, 15.78], [-15.81, -2.82, 16.29], [-13.83, -0.06, 16.29], [-13.83, -1.18, 16.8], [-11.92, -2.98, 19.01], [-13.85, -1.24, 19.35], [-15.79, -4.03, 19.53], [-15.74, -5.16, 20.03], [-13.89, -1.15, 22.12], [-15.92, -4.93, 22.5], [-13.94, -2.21, 22.74], [-14.0, -3.31, 23.3], [-7.9, -3.23, 6.63], [-9.88, -1.69, 7.03], [-11.85, -4.4, 6.99], [-11.85, -5.58, 7.37], [-9.88, -1.78, 9.6], [-11.86, -0.14, 10.03], [-9.88, -2.91, 10.07], [-9.88, -4.04, 10.55], [-7.9, -0.35, 12.66], [-9.88, -4.23, 13.17], [-11.86, -1.47, 13.17], [-11.86, -2.59, 13.68], [-9.88, -4.47, 15.78], [-11.86, -2.82, 16.29], [-9.88, -0.06, 16.29], [-9.88, -1.18, 16.8], [-7.91, -2.96, 18.93], [-9.89, -1.33, 19.3], [-11.89, -4.07, 19.55], [-11.86, -5.18, 20.11], [-9.87, -1.83, 21.98], [-11.83, -4.79, 22.56], [-9.76, -2.56, 22.96], [-9.63, -3.41, 23.89], [-7.9, 2.3, 6.63], [-1.97, -1.69, 7.03], [-11.85, 1.14, 6.99], [-11.85, -0.04, 7.37], [-1.98, -1.78, 9.6], [-3.95, -0.14, 10.03], [-9.88, 2.62, 10.07], [-9.88, 1.5, 10.55], [-7.9, 5.19, 12.66], [-9.88, 1.3, 13.17], [-3.95, -1.47, 13.17], [-3.95, -2.59, 13.68], [-9.88, 1.07, 15.78], [-3.95, -2.82, 16.29], [-1.98, -0.06, 16.29], [-1.98, -1.18, 16.8], [-7.87, 2.56, 19.03], [-1.96, -1.35, 19.36], [-11.82, 1.43, 19.48], [-11.82, 0.3, 19.98], [-1.98, -1.4, 22.13], [-11.72, 0.2, 22.49], [-9.96, 3.48, 23.16], [-10.05, 2.79, 24.19], [-3.95, -3.23, 6.63], [-5.93, -1.69, 7.03], [-7.9, -4.4, 6.99], [-7.9, -5.58, 7.37], [-5.93, -1.78, 9.6], [-7.9, -0.14, 10.03], [-5.93, -2.91, 10.07], [-5.93, -4.04, 10.55], [-3.95, -0.35, 12.66], [-5.93, -4.23, 13.17], [-7.9, -1.47, 13.17], [-7.9, -2.59, 13.68], [-5.93, -4.47, 15.78], [-7.9, -2.82, 16.29], [-5.93, -0.06, 16.29], [-5.93, -1.18, 16.8], [-3.93, -2.99, 18.98], [-5.9, -1.34, 19.31], [-7.94, -4.06, 19.45], [-7.97, -5.18, 19.99], [-5.9, -1.79, 22.0], [-7.75, -4.85, 22.43], [-5.82, -2.54, 22.96], [-5.78, -3.39, 23.88], [-3.95, 2.3, 6.63], [-5.93, 3.84, 7.03], [-7.9, 1.14, 6.99], [-7.9, -0.04, 7.37], [-5.93, 3.76, 9.6], [-7.9, 5.4, 10.03], [-5.93, 2.62, 10.07], [-5.93, 1.5, 10.55], [-15.81, -5.88, 12.66], [-5.93, 1.3, 13.17], [-7.9, 4.07, 13.17], [-7.9, 2.94, 13.68], [-5.93, 1.07, 15.78], [-7.9, 2.71, 16.29], [-17.78, -5.59, 16.29], [-17.78, -6.71, 16.8], [-3.91, 2.64, 19.06], [-17.78, -6.82, 19.4], [-7.89, 1.42, 19.47], [-7.9, 0.27, 19.92], [-17.86, -6.68, 22.16], [-7.87, -0.12, 22.38], [-6.18, 3.82, 23.23], [-6.36, 3.26, 24.32], [-11.85, -8.76, 6.63], [-13.83, -7.22, 7.03], [-3.95, 1.14, 6.99], [-3.95, -0.04, 7.37], [-13.83, -7.31, 9.6], [-15.81, -5.67, 10.03], [-13.83, -8.44, 10.07], [-13.83, -9.57, 10.55], [-11.86, -5.88, 12.66], [-1.98, 1.3, 13.17], [-15.81, -7.0, 13.17], [-15.81, -8.12, 13.68], [-1.98, 1.07, 15.78], [-3.95, 2.71, 16.29], [-13.83, -5.59, 16.29], [-13.83, -6.71, 16.8], [-11.86, -8.39, 19.04], [-13.83, -6.77, 19.29], [-3.94, 1.48, 19.45], [-3.96, 0.32, 19.88], [-13.68, -6.5, 23.23], [-3.97, 0.29, 22.38], [-13.88, -7.72, 23.16], [-14.09, -8.93, 23.1], [-15.81, -3.23, 6.63], [-9.88, -7.22, 7.03], [-11.85, -9.93, 6.99], [-7.9, 5.49, 7.37], [-9.88, -7.31, 9.6], [-11.86, -5.67, 10.03], [-9.88, -8.44, 10.07], [-17.79, -4.04, 10.55], [-7.9, -5.88, 12.66], [-17.78, -4.23, 13.17], [-11.86, -7.0, 13.17], [-11.86, -8.12, 13.68], [-17.78, -4.47, 15.78], [-11.86, -8.36, 16.29], [-9.88, -5.59, 16.29], [-9.88, -6.71, 16.8], [-15.84, -2.9, 19.06], [-9.89, -6.77, 19.29], [-11.88, -9.55, 19.43], [-11.89, -10.7, 19.87], [-9.77, -6.35, 23.09], [-12.01, -10.49, 22.36], [-9.93, -7.58, 23.09], [-10.1, -8.79, 23.11], [-6.18, 1.19, 34.33], [-6.38, 3.32, 33.07], [-8.1, 2.04, 31.69], [-6.4, 3.29, 28.42], [-8.11, 2.05, 27.07], [-6.18, 1.22, 25.7], [-2.53, 1.62, 34.33], [-14.58, -7.32, 33.07], [-4.46, 2.47, 31.69], [-14.59, -7.36, 28.34], [-4.45, 2.43, 27.03], [-2.54, 1.53, 25.7], [-8.3, 4.17, 34.33], [-12.46, -10.3, 33.07], [-2.33, -0.51, 31.69], [-12.48, -10.33, 28.32], [-2.36, -0.53, 27.02], [-8.32, 4.05, 25.72], [-12.86, -6.04, 34.33], [-13.06, -3.92, 33.07], [-14.79, -5.2, 31.69], [-13.07, -3.89, 28.28], [-14.81, -5.18, 26.95], [-13.0, -6.09, 25.7], [-10.74, -9.02, 34.33], [-10.94, -6.9, 33.07], [-12.66, -8.18, 31.69], [-10.96, -6.89, 28.23], [-12.68, -8.19, 26.88], [-10.71, -9.1, 25.68], [-16.51, -6.47, 34.33], [-16.71, -4.34, 33.07], [-18.44, -5.62, 31.69], [-16.72, -4.32, 28.32], [-18.44, -5.63, 27.05], [-16.64, -6.58, 25.82], [-9.22, -5.62, 34.33], [-9.42, -3.49, 33.07], [-11.14, -4.77, 31.69], [-9.45, -3.48, 28.3], [-11.22, -4.75, 26.8], [-9.32, -5.51, 25.59], [-14.99, -3.06, 34.33], [-7.29, -6.47, 33.07], [-9.02, -7.75, 31.69], [-7.35, -6.44, 28.25], [-9.05, -7.71, 26.84], [-14.94, -3.05, 25.68], [-7.7, -2.21, 34.33], [-7.9, -0.09, 33.07], [-9.62, -1.37, 31.69], [-7.91, -0.11, 28.35], [-9.64, -1.37, 27.03], [-7.72, -2.19, 25.67], [-5.57, -5.19, 34.33], [-5.77, -3.07, 33.07], [-7.5, -4.34, 31.69], [-5.82, -3.05, 28.35], [-7.56, -4.31, 26.91], [-5.56, -5.08, 25.71], [-11.34, -2.64, 34.33], [-11.54, -0.51, 33.07], [-13.27, -1.79, 31.69], [-11.57, -0.5, 28.35], [-13.3, -1.76, 26.96], [-11.29, -2.51, 25.68], [-4.05, -1.79, 34.33], [-4.25, 0.34, 33.07], [-5.98, -0.94, 31.69], [-4.28, 0.29, 28.34], [-6.01, -0.98, 27.03], [-4.05, -1.83, 25.7], [-9.82, 0.77, 34.33], [-10.02, 2.89, 33.07], [-11.75, 1.61, 31.69], [-10.06, 2.91, 28.4], [-11.79, 1.64, 27.04], [-9.83, 0.87, 25.73]], "relaxed_positions_A": [[-11.85, -3.23, 6.63], [-13.83, -1.69, 7.03], [-15.81, -4.4, 6.99], [-15.81, -5.58, 7.37], [-13.83, -1.78, 9.6], [-7.9, -5.67, 10.03], [-13.83, -2.91, 10.07], [-13.83, -4.04, 10.55], [-11.86, -0.35, 12.66], [-13.83, -4.23, 13.17], [-7.9, -7.0, 13.17], [-15.81, -2.59, 13.68], [-13.83, -4.47, 15.78], [-15.81, -2.82, 16.29], [-13.83, -0.06, 16.29], [-13.83, -1.18, 16.8], [-11.95, -3.07, 18.9], [-13.82, -1.32, 19.48], [-15.78, -4.14, 19.36], [-15.74, -5.28, 19.83], [-14.13, -1.23, 22.09], [-15.91, -4.85, 22.39], [-13.95, -2.26, 22.71], [-13.79, -3.33, 23.34], [-7.9, -3.23, 6.63], [-9.88, -1.69, 7.03], [-11.85, -4.4, 6.99], [-11.85, -5.58, 7.37], [-9.88, -1.78, 9.6], [-11.86, -0.14, 10.03], [-9.88, -2.91, 10.07], [-9.88, -4.04, 10.55], [-7.9, -0.35, 12.66], [-9.88, -4.23, 13.17], [-11.86, -1.47, 13.17], [-11.86, -2.59, 13.68], [-9.88, -4.47, 15.78], [-11.86, -2.82, 16.29], [-9.88, -0.06, 16.29], [-9.88, -1.18, 16.8], [-7.95, -3.05, 18.79], [-9.91, -1.46, 19.41], [-11.9, -4.19, 19.4], [-11.85, -5.3, 19.93], [-9.53, -2.55, 21.72], [-11.7, -4.65, 22.41], [-9.52, -2.86, 22.91], [-9.57, -3.48, 24.0], [-7.9, 2.3, 6.63], [-1.97, -1.69, 7.03], [-11.85, 1.14, 6.99], [-11.85, -0.04, 7.37], [-1.98, -1.78, 9.6], [-3.95, -0.14, 10.03], [-9.88, 2.62, 10.07], [-9.88, 1.5, 10.55], [-7.9, 5.19, 12.66], [-9.88, 1.3, 13.17], [-3.95, -1.47, 13.17], [-3.95, -2.59, 13.68], [-9.88, 1.07, 15.78], [-3.95, -2.82, 16.29], [-1.98, -0.06, 16.29], [-1.98, -1.18, 16.8], [-7.87, 2.44, 18.91], [-1.97, -1.45, 19.46], [-11.81, 1.32, 19.37], [-11.8, 0.24, 19.96], [-2.2, -1.49, 22.01], [-11.66, 1.91, 22.24], [-9.88, 3.89, 23.32], [-10.13, 2.85, 24.13], [-3.95, -3.23, 6.63], [-5.93, -1.69, 7.03], [-7.9, -4.4, 6.99], [-7.9, -5.58, 7.37], [-5.93, -1.78, 9.6], [-7.9, -0.14, 10.03], [-5.93, -2.91, 10.07], [-5.93, -4.04, 10.55], [-3.95, -0.35, 12.66], [-5.93, -4.23, 13.17], [-7.9, -1.47, 13.17], [-7.9, -2.59, 13.68], [-5.93, -4.47, 15.78], [-7.9, -2.82, 16.29], [-5.93, -0.06, 16.29], [-5.93, -1.18, 16.8], [-3.91, -3.09, 18.86], [-5.93, -1.52, 19.44], [-7.94, -4.17, 19.29], [-7.93, -5.28, 19.82], [-5.87, -2.07, 21.92], [-7.46, -4.5, 22.27], [-6.14, -2.22, 23.26], [-5.76, -3.29, 24.03], [-3.95, 2.3, 6.63], [-5.93, 3.84, 7.03], [-7.9, 1.14, 6.99], [-7.9, -0.04, 7.37], [-5.93, 3.76, 9.6], [-7.9, 5.4, 10.03], [-5.93, 2.62, 10.07], [-5.93, 1.5, 10.55], [-15.81, -5.88, 12.66], [-5.93, 1.3, 13.17], [-7.9, 4.07, 13.17], [-7.9, 2.94, 13.68], [-5.93, 1.07, 15.78], [-7.9, 2.71, 16.29], [-17.78, -5.59, 16.29], [-17.78, -6.71, 16.8], [-3.9, 2.54, 18.92], [-17.79, -6.94, 19.45], [-7.9, 1.3, 19.37], [-7.93, 0.16, 19.84], [-17.81, -6.65, 22.02], [-7.85, -0.44, 22.33], [-6.14, 3.88, 23.11], [-6.35, 3.23, 24.15], [-11.85, -8.76, 6.63], [-13.83, -7.22, 7.03], [-3.95, 1.14, 6.99], [-3.95, -0.04, 7.37], [-13.83, -7.31, 9.6], [-15.81, -5.67, 10.03], [-13.83, -8.44, 10.07], [-13.83, -9.57, 10.55], [-11.86, -5.88, 12.66], [-1.98, 1.3, 13.17], [-15.81, -7.0, 13.17], [-15.81, -8.12, 13.68], [-1.98, 1.07, 15.78], [-3.95, 2.71, 16.29], [-13.83, -5.59, 16.29], [-13.83, -6.71, 16.8], [-11.84, -8.48, 18.93], [-13.83, -6.91, 19.38], [-3.95, 1.37, 19.3], [-4.0, 0.21, 19.7], [-13.63, -6.49, 22.99], [-4.03, 0.25, 22.25], [-13.84, -7.71, 22.98], [-14.08, -8.92, 22.98], [-15.81, -3.23, 6.63], [-9.88, -7.22, 7.03], [-11.85, -9.93, 6.99], [-7.9, 5.49, 7.37], [-9.88, -7.31, 9.6], [-11.86, -5.67, 10.03], [-9.88, -8.44, 10.07], [-17.79, -4.04, 10.55], [-7.9, -5.88, 12.66], [-17.78, -4.23, 13.17], [-11.86, -7.0, 13.17], [-11.86, -8.12, 13.68], [-17.78, -4.47, 15.78], [-11.86, -8.36, 16.29], [-9.88, -5.59, 16.29], [-9.88, -6.71, 16.8], [-15.82, -2.99, 18.94], [-9.86, -6.89, 19.42], [-11.86, -9.65, 19.31], [-11.88, -10.81, 19.71], [-9.83, -6.33, 22.98], [-12.12, -10.68, 22.3], [-10.01, -7.55, 22.91], [-10.17, -8.78, 22.88], [-6.21, 1.2, 34.11], [-6.41, 3.33, 32.86], [-8.14, 2.05, 31.48], [-6.47, 3.33, 28.25], [-8.17, 2.05, 26.88], [-6.24, 1.26, 25.57], [-2.56, 1.62, 34.11], [-14.61, -7.31, 32.86], [-4.49, 2.47, 31.48], [-14.62, -7.33, 28.16], [-4.48, 2.46, 26.83], [-2.57, 1.55, 25.51], [-8.33, 4.18, 34.11], [-12.49, -10.29, 32.86], [-2.36, -0.51, 31.48], [-12.51, -10.3, 28.13], [-2.38, -0.48, 26.89], [-8.44, 4.08, 25.47], [-12.89, -6.04, 34.11], [-13.09, -3.91, 32.86], [-14.82, -5.19, 31.48], [-13.07, -3.88, 28.13], [-14.81, -5.18, 26.78], [-13.03, -6.05, 25.5], [-10.77, -9.02, 34.11], [-10.97, -6.89, 32.86], [-12.7, -8.17, 31.48], [-10.98, -6.87, 28.06], [-12.71, -8.15, 26.64], [-10.7, -9.06, 25.46], [-16.54, -6.46, 34.11], [-16.74, -4.34, 32.86], [-18.47, -5.61, 31.48], [-16.75, -4.31, 28.18], [-18.45, -5.6, 26.9], [-16.7, -6.52, 25.65], [-9.25, -5.61, 34.11], [-9.45, -3.48, 32.86], [-11.18, -4.76, 31.48], [-9.45, -3.45, 28.14], [-11.22, -4.74, 26.67], [-9.32, -5.5, 25.41], [-15.02, -3.06, 34.11], [-7.32, -6.46, 32.86], [-9.05, -7.74, 31.48], [-7.35, -6.42, 28.1], [-9.09, -7.72, 26.66], [-14.97, -3.04, 25.53], [-7.73, -2.21, 34.11], [-7.93, -0.08, 32.86], [-9.66, -1.36, 31.48], [-7.98, -0.1, 28.14], [-9.71, -1.36, 26.87], [-7.66, -2.24, 25.4], [-5.6, -5.19, 34.11], [-5.8, -3.06, 32.86], [-7.53, -4.34, 31.48], [-5.86, -3.02, 28.2], [-7.56, -4.35, 26.81], [-5.59, -5.03, 25.52], [-11.37, -2.63, 34.11], [-11.57, -0.5, 32.86], [-13.3, -1.78, 31.48], [-11.58, -0.47, 28.17], [-13.33, -1.79, 26.76], [-11.3, -2.52, 25.52], [-4.08, -1.78, 34.11], [-4.28, 0.35, 32.86], [-6.01, -0.93, 31.48], [-4.32, 0.32, 28.18], [-6.03, -0.93, 26.9], [-4.16, -1.82, 25.5], [-9.85, 0.77, 34.11], [-10.05, 2.9, 32.86], [-11.78, 1.62, 31.48], [-10.11, 2.94, 28.22], [-11.83, 1.65, 26.89], [-9.89, 0.97, 25.51]], "largest_force_eV_per_A": 0.074}, "notes_on_the_results": {"warnings": ["The joined cell has rearranged, moving an atom of N in SrCN₂ by 2.0 Å, and another search could end elsewhere."]}, "run_times": ["structure search with the learned potential PET-MAD and D3 (246 atoms): 1,431 s on 16 vCPUs (AMD EPYC).", "r²SCAN+rVV10 potentials and edges of a bulk crystal in our DFT code (4 atoms): 8 s on 16 vCPUs (AMD EPYC).", "HSE06 band edges of a bulk crystal in our DFT code (4 atoms): 6 s on 16 vCPUs (AMD EPYC).", "r²SCAN+rVV10 relaxation of a slab in our DFT code, 4 runs (78 to 246 atoms): 293 to 4,508 s each on 16 vCPUs (AMD EPYC, Intel Xeon).", "r²SCAN+rVV10 single point of a slab in our DFT code (246 atoms): 1,281 s on 60 vCPUs (Intel Xeon).", "r²SCAN+rVV10 relaxation of a slab in our DFT code (168 atoms): 116 s on 16 vCPUs (AMD EPYC).", "r²SCAN+rVV10 single point of a slab in our DFT code (168 atoms): 128 s on 16 vCPUs (AMD EPYC).", "r²SCAN+rVV10 single point of a slab in our DFT code (78 atoms): 201 s on 16 vCPUs (Intel Xeon)."]}